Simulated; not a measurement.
{"formula": "MnZr6Br12", "space_group": "R-3", "property": "magnetic ground state among collinear orders", "method": {"name": "r²SCAN+rVV10", "program": "dft", "known_error": "On insulators without a U in our tests, it told rightly whether a magnet has a net moment or is an antiferromagnet in 124 of 135, missed measured ordered moments by 0.4 μB on average, and gave an order to 9 of 22 that really have none. Its competing phases and elements may have used any of our builds. Put on one zero, their energies agreed within 0.13 meV per atom in nine of ten, but about one magnetic run in fifty ended in another state."}, "notes": ["The moments are spins alone, and a site's is that within a sphere whose radius is about 0.4 of its atom's shortest bond.", "A label such as Br1 counts that element's sites, in the structure's order."], "caution": "Some of these results are doubtful; see the notes after them.", "values": {"magnetic_order": "antiferromagnetic", "kind_of_order_is_decided_in_this_method": true, "net_moment_μB_per_formula_unit": 0.0, "site_moments_μB": {"Mn": [0.11, -0.11], "Zr": [0.06, -0.06], "Br1": [0.01, -0.01], "Br2": [0.01, -0.01]}, "list_of_orders": [{"order": "the ground state's order (spins opposed in all of the Mn–Zr pairs at 2.40 Å, all of the Zr–Zr pairs at 4.38 Å and all at 5.81 Å)", "energy_meV_per_magnetic_atom": -1.8}, {"order": "spins opposed in all of the Mn–Zr pairs at 2.40 Å, 1/3 of the Zr–Zr pairs at 4.38 Å and 1/3 at 5.81 Å", "energy_meV_per_magnetic_atom": -1.8}, {"order": "parallel spins", "energy_meV_per_magnetic_atom": 0}]}, "structure": {"cell": {"a": 13.904, "c": 9.413}, "sites": [["Mn", "3a", 0, 0, 0], ["Zr", "18f", 0.0442, 0.1563, 0.8493], ["Br", "18f", 0.0234, 0.5865, 0.6642], ["Br", "18f", 0.0511, 0.1796, 0.3308]], "relaxed_in": "r²SCAN+rVV10", "starting_structure": "a guess, made by putting other elements into another crystal's structure, and relaxing or resizing it with learned potentials"}, "ground_state": {"method": "r²SCAN+rVV10", "program": "dft", "energy_above_hull_meV_per_atom": 7}, "notes_on_the_results": {"notes": ["By their coarse meshes of k-points, the list's energies can be several meV off.", "Spins are opposed in all of the Mn–Zr pairs at 2.40 Å and in none of the Zr–Zr pairs at 3.36 Å. The pairs that Br bridges at over 140° are Zr–Br–Zr at 5.81 Å (175°), all opposed. Each spin is spread over several atoms or lies between them. The spin density's absolute value adds up to 1.15 μB per formula unit, and the moments within atomic spheres, without their signs, to 0.58. The state that counts as parallel spins has a net moment of 0.97 μB per formula unit.", "This is the lowest state found from 18 collinear starts. The list's distances and energies, per Mn or Zr atom, are from rougher runs with fewer k-points, on the structure relaxed from parallel spins. With the full k-points, and relaxed only where that promised a gain, this state lies 1.8 meV per Mn or Zr atom below parallel spins. Relaxing this order promised next to no gain, so its structure is the one to which the parallel start relaxed. The list leaves out the starts that lost their opposed spins, or that were compared only on other k-points, and some higher states.", "In r²SCAN+rVV10, a gap as narrow as this crystal's is often half the real one, or less."]}}